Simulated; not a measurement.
{"formula": "Y2Pd3AuSi4", "space_group": "P-4m2", "property": "plasma frequency and Fermi velocity", "method": {"name": "r²SCAN", "program": "The DFT code and BoltzTraP2 26.3.1", "known_error": "In our tests on 28 metals, its plasma frequencies missed the measured ones by 13% in the median and were mostly too high, most of all in the magnets Fe and FeSn, at 1.7 and 2.6 times the measured."}, "notes": ["BoltzTraP2 interpolated the bands from 312 irreducible k-points. The sums over the Fermi surface are at 300 K, without spin–orbit coupling. The plasma frequency is Drude's, unscreened. All electrons are taken to have one mean free path λ, which isn't calculated. Correlations that make electrons heavier are left out."], "values": {"plasma_frequency_eV": 5.21, "rms_fermi_velocity_1e5_m_per_s": 7.09, "resistivity_times_mean_free_path_1e-16_ohm_m2": 13.3, "lowest_plasma_frequency_eV": 4.64, "highest_plasma_frequency_eV": 6.2, "resistivity_times_mean_free_path_along_best_axis_1e-16_ohm_m2": 10.1, "resistivity_times_mean_free_path_along_worst_axis_1e-16_ohm_m2": 15.7}, "structure": {"cell": {"a": 4.152, "c": 10.029}, "sites": [["Y", "2g", 0, 0.5, 0.2473], ["Pd", "1a", 0, 0, 0], ["Pd", "1b", 0.5, 0.5, 0], ["Pd", "1c", 0.5, 0.5, 0.5], ["Au", "1d", 0, 0, 0.5], ["Si", "2g", 0, 0.5, 0.6395], ["Si", "2g", 0, 0.5, 0.8699]], "relaxed_in": "r²SCAN", "starting_structure": "a guess, made by putting other elements into another crystal's structure, and relaxing or resizing it with learned potentials"}, "ground_state": {"method": "r²SCAN", "program": "dft", "energy_above_hull_meV_per_atom": 0, "magnetic_order": "none"}, "notes_on_the_results": {"notes": ["The plasma frequency is 4.64 eV in the ab plane and 6.20 along c, with a root mean square of 5.21. On their own k-mesh, these sums have 0.36 states per eV and atom at the Fermi level.", "The resistivity times λ is 15.7 × 10⁻¹⁶ Ω m² in the ab plane and 10.1 along c, with a harmonic mean of 13.3."]}, "run_times": {"this_property": ["r²SCAN single point with band energies (10 atoms, 256 k-points, bands at 56 k-points): 22 s on 4 vCPUs (AMD EPYC).", "r²SCAN single point with band energies, 4 runs (10 atoms, 256 k-points): from 12 s (bands at 126 k-points) to 23 s (bands at 320 k-points) on 16 vCPUs (AMD EPYC), summing to 70 s.", "BoltzTraP2, band interpolation and Boltzmann transport, 3 runs (10 atoms, 5 bands): from 5 s (56 irreducible k-points) to 8 s (312 irreducible k-points) on 4 vCPUs (AMD EPYC), summing to 20 s.", "Together these used 21 vCPU-minutes."]}}